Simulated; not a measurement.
{"property": "nucleation of a metal on a surface: a small cluster, flat against heaped", "metal": "Ir", "atoms": 6, "substrate": "Si(111), with one CH₃ on each top Si atom", "series": ["Ir clusters on Si(111), with one CH₃ on each top Si atom, by the number of atoms", "Clusters of 6 atoms on Si(111), with one CH₃ on each top Si atom, by the metal", "Clusters of 6 Ir atoms, by the substrate"], "slab": "The slab was cut from the bulk crystal, with 3 bilayers and an H-capped back. The lowest bilayer and its H are held. Its cell has 99 atoms. A cluster on top may be only metastable, and bindings can't be compared between metals here.", "method": "Plane-wave PAW DFT, with a dipole correction, a 2×2 k-mesh and 0.03 eV of Gaussian smearing, from which the energies are extrapolated to none. r²SCAN+rVV10 (cutoff 570 eV) chose the structures. PBEsol (510 eV) and rev-vdW-DF2 (510 eV) relaxed those again wherever they give a value, with no wider search. All are on r²SCAN+rVV10's lattice. HSE06+D3(BJ) (510 eV) gives single points on r²SCAN+rVV10's structures. In the DFT code each final energy had a search for lower electronic states with collinear spins, which doesn't try every magnetic order. There is no spin–orbit, zero-point or thermal term, and no vibrations were calculated. The free atom is in each method's lowest state, which needn't be the real atom's.", "search": "The learned potentials PET-MAD-S v1.6.0 and PET-OMat-S v1.0.0 (with D3) and a third one relaxed 614 random, grown and altered starts, some of them as deep as the lone adatom, and any that split or came within 4.3 Å of its periodic image was dropped. r²SCAN+rVV10 at 450 eV on a 1×1 k-mesh shifted off Γ began to relax 29 of their low structures, and went on with 13, of which 6 had the full settings. A potential also chose some of the relaxations' steps, but every structure here ends on DFT's own forces (at most 0.06 eV/Å, or 0.08 in the other relaxed methods). The lone adatom was relaxed from a structure that another search had found.", "definitions": "A cluster is heaped if an atom sits on top of others, or stands over 1.2 Å above one and clearly further from the slab, so an upright one counts. Any other is called flat, and can be tilted, puckered or even three-dimensional. Either may be a saddle. One under which a bond of the slab has parted counts apart, as reacted. Reactions, alloying and defects weren't searched for. But for their difference, the energies are of the lower of flat and heaped, and a positive binding is a gain.", "known_errors": "This method missed our own marks against measurements. In r²SCAN+rVV10, dimers' binding on metals had a median error of 47% (0.09 eV; always guessing the measured median gives 34%), too strong in 6 of 14, with the right sign in 10 of 11 changes over 0.1 eV. Lone atoms' binding, nearly all on metals, had a median error of 26% (0.53 eV; always guessing the measured median gives 15%), too strong in 21 of 26, with the right sign in 48 of 62 changes over 0.1 eV. Whether the flat cluster of six is the lower gave the observed wetting in 50 of 59 pairs, and wrongly said 'wets' in 9 and 'does not wet' in 0, while guessing that metals alone are wetted gets 50. No nitride, silica or passivated face was among these. A search of twice the effort from another seed, on 25 random pairs of this sort, ended over 0.1 eV lower for 8 of 129 structures and as much higher for 1 (by at most 1.2 eV, or 11% of that one's binding against free atoms). It found 6 forms that the first hadn't, and missed 3. With a denser mesh (and a metal one layer thicker) or a wider sheet, the binding per atom of 12 clusters of four against free atoms moved by at most 0.09 eV (2%). Heaped less flat moved by at most 0.11 eV (10% of its mean size), but for one case whose new search missed the lowest heap, by 2.0 eV.", "doubts": ["Some of these results are doubtful; see the notes after them."], "note": "Its flat form's atoms differ in height by 1.2 Å, so that form isn't a level layer.", "energies_eV": {"heaped less flat, for the whole cluster (positive if flat is lower)": {"r²SCAN+rVV10": -0.9, "rev-vdW-DF2": -0.71, "HSE06+D3(BJ)": -1.09}, "binding per atom, against lone adatoms": {"r²SCAN+rVV10": -1.48, "PBEsol": -1.85, "rev-vdW-DF2": -1.27, "HSE06+D3(BJ)": -1.71}, "binding of the last atom, against a lone adatom": {"r²SCAN+rVV10": -0.07, "PBEsol": -0.7, "rev-vdW-DF2": 0.13}, "energy per atom over the bulk metal": {"r²SCAN+rVV10": 3.38, "PBEsol": 3.42, "rev-vdW-DF2": 3.25}, "binding per atom, against free atoms": {"r²SCAN+rVV10": 4.2, "PBEsol": 4.95, "rev-vdW-DF2": 4.46, "HSE06+D3(BJ)": 3.69}, "binding against two clusters, of 3 and 3 atoms": {"r²SCAN+rVV10": 5.96, "PBEsol": 6.18, "rev-vdW-DF2": 6.12}}, "agreement_on_the_sign": {"heaped less flat, for the whole cluster (positive if flat is lower)": "all 3 methods agree", "binding per atom, against lone adatoms": "all 4 methods agree"}, "changes_of_form": ["In PBEsol the flat cluster became heaped."], "reacted_over_the_lowest_intact_in_r²SCAN+rVV10_eV": -17.63, "structures_in_r²SCAN+rVV10": {"surface_cell_ang": [[11.53, 0.0], [-5.77, 9.99]], "flat": {"shape": "three-dimensional", "raised_atoms": 0, "distances_between_neighbours_ang": [2.3, 2.3, 2.3, 2.3, 2.34, 2.35, 2.37, 3.29, 3.29, 3.29, 3.3], "each_atom's_nearest_in_the_slab_ang": ["H 3.62", "H 3.53", "H 2.62, H 2.74, H 2.75", "H 2.39", "H 2.79, H 2.81, H 2.83", "H 2.51"], "heights_over_the_clean_slab's_highest_atom_but_H_ang": [3.89, 3.89, 2.71, 2.71, 2.84, 2.84], "largest_move_of_a_slab_atom_but_H_ang": 0.06, "bader_charge_e": -0.01, "atoms'_Hirshfeld_moments_muB": [-0.3, -0.3, -1.2, -1.2, 1.4, 1.4], "moment_of_the_cell_muB": 0.0, "highest_filled_and_lowest_empty_level_on_the_mesh_from_the_vacuum_eV": [-5.01, -4.89], "binding_within_the_cluster_lifted_off_and_frozen_eV": 23.17, "binding_of_that_frozen_cluster_to_the_slab_eV": 1.14, "distance_to_its_periodic_image_ang": 6.9, "atoms_from_its_middle_ang": ["Ir 0.55 1.04 0.74", "Ir -0.59 -1.02 0.74", "Ir -1.19 2.00 -0.44", "Ir -2.32 -0.06 -0.44", "Ir 2.35 0.06 -0.31", "Ir 1.20 -2.02 -0.30"], "nearest_slab_atoms_ang": ["H -2.77 -0.11 -2.78", "H 1.56 -2.44 -2.75", "H -0.87 3.14 -2.77", "H -0.30 0.90 -2.78", "H -2.52 2.48 -2.79", "H 3.29 -0.86 -2.77", "H 1.08 -0.18 -2.80", "H 3.49 0.90 -2.76", "H -0.55 -0.84 -2.79", "C -1.89 3.30 -3.15", "C -3.81 -0.01 -3.15", "H -4.22 0.93 -2.76", "H -4.39 -0.84 -2.75", "C 3.91 -0.03 -3.14", "C 2.00 -3.37 -3.14", "H -2.24 -2.39 -2.73", "H 1.42 -4.21 -2.76", "H 3.02 -3.46 -2.76", "H -2.27 4.24 -2.74"]}, "heaped": {"shape": "three-dimensional", "raised_atoms": 4, "distances_between_neighbours_ang": [2.3, 2.33, 2.4, 2.4, 2.42, 2.44, 2.44, 2.46, 2.46], "each_atom's_nearest_in_the_slab_ang": ["H 3.24", "H 3.14", "H 1.98, C 2.46", "H 1.94, C 2.39", "H 4.30", "H 4.37"], "heights_over_the_clean_slab's_highest_atom_but_H_ang": [3.43, 3.46, 2.23, 2.21, 4.61, 4.63], "largest_move_of_a_slab_atom_but_H_ang": 0.15, "bader_charge_e": -0.09, "atoms'_Hirshfeld_moments_muB": [1.1, 1.2, 0.8, 0.8, 1.0, 0.9], "moment_of_the_cell_muB": 6.0, "highest_filled_and_lowest_empty_level_on_the_mesh_from_the_vacuum_eV": [-4.58, -3.93], "binding_within_the_cluster_lifted_off_and_frozen_eV": 23.87, "binding_of_that_frozen_cluster_to_the_slab_eV": 1.34, "distance_to_its_periodic_image_ang": 8.5, "atoms_from_its_middle_ang": ["Ir 1.82 -0.14 0.00", "Ir 0.52 1.75 0.03", "Ir -1.28 0.61 -1.20", "Ir 0.09 -1.39 -1.22", "Ir 0.08 -1.37 1.18", "Ir -1.24 0.55 1.20"], "nearest_slab_atoms_ang": ["H 0.60 -1.25 -3.09", "H -1.04 0.61 -3.16", "C 0.09 -2.20 -3.47", "H -0.96 -2.32 -3.19", "C -1.83 1.34 -3.48", "H -2.84 1.06 -3.16", "H -1.58 2.35 -3.16", "H 0.67 -3.08 -3.17", "H 1.12 1.15 -3.00", "H -3.26 -1.18 -2.99", "H 2.73 0.47 -3.05"]}, "reacted": {"shape": "three-dimensional", "distances_between_neighbours_ang": [2.81, 2.87, 2.88, 2.88, 2.88, 3.28], "each_atom's_nearest_in_the_slab_ang": ["Si 2.40, Si 2.41, Si 2.42, Si 2.45, Si 2.45, Si 2.66", "Si 2.29, Si 2.33, Si 2.36, Si 2.48, Si 2.51", "Si 2.40, Si 2.42, Si 2.43, Si 2.44, Si 2.51", "Si 2.34, Si 2.37, Si 2.37, Si 2.37, Si 2.42, Si 2.49", "Si 2.26, Si 2.35, Si 2.37, Si 2.41, Si 2.50, Si 2.56", "Si 2.37, Si 2.42, Si 2.45, Si 2.47, Si 2.57, Si 2.65"], "heights_over_the_clean_slab's_highest_atom_but_H_ang": [-2.47, -2.36, -2.56, -1.19, -2.53, -2.55], "slab_bonds_parted": {"Si–Si": 13}, "largest_move_of_a_slab_atom_but_H_ang": 2.56, "atoms'_Hirshfeld_moments_muB": [0.0, 0.0, 0.0, -0.2, 0.0, 0.0], "moment_of_the_cell_muB": 0.0, "highest_filled_and_lowest_empty_level_on_the_mesh_from_the_vacuum_eV": [-3.69, -3.5], "distance_to_its_periodic_image_ang": 4.5, "atoms_from_its_middle_ang": ["Ir -1.03 2.91 -0.19", "Ir -1.54 -1.96 -0.08", "Ir -3.16 0.41 -0.28", "Ir 0.54 0.85 1.09", "Ir 3.95 -0.64 -0.26", "Ir 1.23 -1.58 -0.27"], "nearest_slab_atoms_ang": ["Si 6.18 -0.27 -0.39", "Si -0.24 -1.30 1.69", "Si -3.70 -1.70 0.78", "Si -0.78 0.33 -0.77", "Si 2.19 0.87 -0.61", "Si 0.00 -3.67 -0.63", "Si 3.21 -2.88 -0.45", "Si 1.17 3.12 0.79", "Si -2.53 4.70 -0.71", "Si -1.86 1.40 1.48", "Si 2.41 -0.58 1.59", "Si -4.72 2.27 -0.50", "Si -0.68 5.17 0.69", "Si -0.77 2.79 -2.63", "Si -2.39 -4.24 0.42", "Si 4.61 1.69 0.39", "Si -2.82 -0.37 -2.65", "Si 4.82 -0.56 -2.66", "Si 1.08 -0.59 -2.64", "H 0.36 3.34 3.11", "C 1.29 3.65 2.63", "H 2.10 3.07 3.08"]}}, "states_in_HSE06+D3(BJ)": {"flat": {"moment_of_the_cell_muB": 2.0, "highest_filled_and_lowest_empty_level_on_the_mesh_from_the_vacuum_eV": [-5.21, -4.53]}, "heaped": {"moment_of_the_cell_muB": 6.0, "highest_filled_and_lowest_empty_level_on_the_mesh_from_the_vacuum_eV": [-4.95, -3.57]}, "clean slab": {"band_edges_from_the_vacuum_on_a_3x3_mesh_through_Gamma_eV": [-4.23, -2.56]}, "D3's_part_of_heaped_less_flat_which_can_jump_with_coordination_eV": 0.25}, "lone_adatom": {"binding_against_the_free_atom_eV": {"r²SCAN+rVV10": 5.69, "PBEsol": 6.8, "rev-vdW-DF2": 5.74, "HSE06+D3(BJ)": 5.41}, "in_r²SCAN+rVV10": {"each_atom's_nearest_in_the_slab_ang": ["Si 2.34, Si 2.35, Si 2.36, Si 2.38, Si 2.39, Si 2.43"], "heights_over_the_clean_slab's_highest_atom_but_H_ang": [-2.41], "largest_move_of_a_slab_atom_but_H_ang": 0.25, "atoms'_Hirshfeld_moments_muB": [0.1], "moment_of_the_cell_muB": 0.5, "work_function_eV": 3.37}}, "free_atom's_unpaired_electrons": {"r²SCAN+rVV10": 3.0, "PBEsol": 3.0, "rev-vdW-DF2": 3.0, "HSE06+D3(BJ)": 3.0}, "bulk_metal_cohesive_energy_eV": {"r²SCAN+rVV10": 7.58, "PBEsol": 8.38, "rev-vdW-DF2": 7.71}, "clean_slab_in_r²SCAN+rVV10": {"band_edges_from_the_vacuum_on_a_3x3_mesh_through_Gamma_eV": [-3.96, -2.72]}, "other_runs": "Those of the lone adatom, the clean slab and the other references are in this pair's record of two atoms, and each smaller cluster's in its own.", "notes_on_the_results": {"doubts": ["The lone adatom lies 2.4 Å below the slab's highest atom but H, and so in the surface or a hollow of it.", "With 5 atoms a structure that is over 1 eV lower counts as reacted only because it stretches a bond by under 0.3 Å past our limit. So energies that use that size rest on that limit, and can jump between sizes or metals.", "In r²SCAN+rVV10 the lone adatom has sunk into the surface, while 6 of the 6 atoms of the cluster that the energies use lie over 1.5 Å higher. So its bindings against lone adatoms include the cost of bringing those up, and don't say how atoms bind when they meet on top of the surface.", "With 2 Ir, a flat structure that was about 2.3 eV lower on the rough settings didn't keep that form as it was relaxed further. So the heaped one that is left lies high, and the energies that would rest on it are left out.", "With 6 Ir a learned potential gave a lower structure that came too near its periodic image, such as an endless chain, so a larger cell may hold a lower and longer shape.", "With 2, 3, 4, 5 and 6 Ir a reacted structure lies lower in r²SCAN+rVV10, so the intact ones that the energies use are only metastable."]}, "run_times": ["relaxations with a learned potential, and not DFT, 5 runs (105 atoms): 1 to 31 s each on one shared H100.", "search for a cluster's structures on the learned potential PET-MAD-S v1.6.0 (105 atoms): 1,152 s on 8 vCPUs (AMD EPYC).", "search for a cluster's structures on the learned potential PET-OMat-S v1.0.0 (105 atoms): 873 s on 8 vCPUs (AMD EPYC).", "r²SCAN+rVV10 points of a first look at a cluster, in the DFT code, 7 runs (105 atoms): 131 to 505 s each on 8 vCPUs (AMD EPYC, Intel Xeon).", "r²SCAN+rVV10 points of a first look at a cluster (first steps chosen on PET-OMat-S v1.0.0, corrected to them), in the DFT code, 12 runs (105 atoms): 186 to 472 s each on 8 vCPUs (AMD EPYC, Intel Xeon).", "r²SCAN+rVV10 points of a first look at a cluster (first steps chosen on PET-MAD-S v1.6.0, corrected to them), in the DFT code, 4 runs (105 atoms): 108 to 872 s each on 8 vCPUs (AMD EPYC, Intel Xeon).", "r²SCAN+rVV10 points that relax a cluster, in the DFT code, 4 runs (105 atoms): 50 to 1,658 s each on 8 vCPUs (AMD EPYC, Intel Xeon).", "r²SCAN+rVV10 points that relax a cluster (first steps chosen on PET-MAD-S v1.6.0, corrected to them), in the DFT code, 2 runs (105 atoms): 85 to 420 s each on 8 vCPUs (AMD EPYC, Intel Xeon).", "r²SCAN+rVV10 points that relax a cluster (first steps chosen on PET-OMat-S v1.0.0, corrected to them), in the DFT code, 2 runs (105 atoms): 509 to 1,103 s each on 8 vCPUs (AMD EPYC, Intel Xeon).", "r²SCAN+rVV10 points that relax a cluster, with the search for lower states (first steps chosen on PET-OMat-S v1.0.0, corrected to them), in the DFT code, 2 runs (105 atoms): 532 to 2,709 s each on 16 vCPUs (AMD EPYC, Intel Xeon).", "r²SCAN+rVV10 points that relax a cluster, with the search for lower states, in the DFT code, 2 runs (105 atoms): 736 to 931 s each on 16 vCPUs (AMD EPYC, Intel Xeon).", "search for a cluster's structures at the lone adatom's depth, on the learned potential PET-MAD-S v1.6.0, 4 runs (105 atoms): 325 to 1,001 s each on 16 vCPUs (AMD EPYC).", "search for a cluster's structures at the lone adatom's depth, on the learned potential PET-OMat-S v1.0.0, 4 runs (105 atoms): 263 to 303 s each on 16 vCPUs (AMD EPYC, Intel Xeon).", "r²SCAN+rVV10 points of a first look at a cluster (first steps chosen on PET-MAD-S v1.6.0, corrected to them), in the DFT code, 3 runs (105 atoms): 21 to 29 s each on one H100.", "r²SCAN+rVV10 points of a first look at a cluster (first steps chosen on PET-OMat-S v1.0.0, corrected to them), in the DFT code, 3 runs (105 atoms): 23 to 30 s each on one H100.", "r²SCAN+rVV10 points that relax a cluster (first steps chosen on PET-OMat-S v1.0.0, corrected to them), in the DFT code, 3 runs (105 atoms): 23 to 46 s each on one H100.", "r²SCAN+rVV10 points that relax a cluster (first steps chosen on PET-MAD-S v1.6.0, corrected to them), in the DFT code, 2 runs (105 atoms): 50 to 57 s each on one H100.", "r²SCAN+rVV10 points that relax a cluster, with the search for lower states (first steps chosen on PET-OMat-S v1.0.0, corrected to them), in the DFT code, 2 runs (105 atoms): 44 to 53 s each on one H100.", "PBEsol points that relax a cluster, with the search for lower states (first steps chosen on PET-OMat-S v1.0.0, corrected to them), in the DFT code (105 atoms): 753 s on 16 vCPUs (AMD EPYC).", "rev-vdW-DF2 points that relax a cluster, with the search for lower states (first steps chosen on PET-OMat-S v1.0.0, corrected to them), in the DFT code (105 atoms): 808 s on 16 vCPUs (AMD EPYC).", "HSE06+D3(BJ) single point of a cluster on its slab, with the search for lower states, in the DFT code, 2 runs (105 atoms): 74 to 197 s each on one H200.", "r²SCAN+rVV10 single points of a cluster lifted off its slab, with the search for lower states, in the DFT code, 2 runs (6 atoms): 733 to 866 s each on 8 vCPUs (Intel Xeon).", "PBEsol points that relax a cluster, with the search for lower states, in the DFT code (105 atoms): 319 s on 16 vCPUs (AMD EPYC).", "rev-vdW-DF2 points that relax a cluster, with the search for lower states, in the DFT code (105 atoms): 289 s on 16 vCPUs (AMD EPYC)."]}